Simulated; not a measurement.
{"series": "On bare hexagonal La₂O₃(0001), M(CH₃)₃ converts the oxide: one La atom leaves with CH₃ ligands, and the rest of the reagent stays", "what_changes": "the central atom M", "about": "These values are gathered from the members' own records, and the series may have further members that aren't given here. A pair of members is compared in the methods that have both. The methods disagree on it if two put it in opposite orders, each by more than any stated margin, and it's otherwise too close to tell if one is within that margin. Signs are counted likewise. A percentage is null where the mean size is within the margin. Agreement between methods doesn't show that they're right.", "quantities": [{"quantity": "the energy of the conversion, in eV", "methods_and_checks": ["A model of a step in thermal atomic layer etching. Materials and reagents are varied systematically, so this pair needn't be a known or workable etch. Each value is the energy of its equation's right side less the left, so a large positive one is a very unfavourable step. What isn't in square brackets is a gas. Each gas is the one written molecule, though some would condense or form dimers, as those of Al and Ga do strongly. A conversion counts from the free reagent and the bare surface, so it includes the binding of all that stays. The merely adsorbed reagent may lie far lower, so a negative value doesn't show that the oxide is etched. Plane-wave PAW DFT, with no zero-point terms. Learned potentials proposed the structures, r²SCAN+rVV10 converged them, and any other method is a single point on those. RPBE has no dispersion term, so can put a state that dispersion binds, as it does a large adsorbed molecule, far too high. This sort of step hasn't been checked against measurements on surfaces. With two or more ligands on the atom, one search alone can miss a far lower form. "], "members": [{"member": "Al", "note": "[surface] + Al(CH₃)₃ → [converted surface] + La(CH₃)₃.", "r²SCAN+rVV10": 4.03, "HSE06-D3(BJ)": 4.28, "rev-vdW-DF2": 3.97, "RPBE": 3.37, "ωB97M-V": 4.2}, {"member": "B", "note": "[surface] + B(CH₃)₃ → [converted surface] + La(CH₃)₃.", "r²SCAN+rVV10": 5.57, "HSE06-D3(BJ)": 5.63, "rev-vdW-DF2": 5.45, "RPBE": 4.61, "ωB97M-V": 5.89}], "agreement": {"margin": 0.03, "all methods but RPBE": {"on_each_member's_sign": {"agree": 2, "disagree": 0}, "on_each_pair's_order": {"agree": 1, "disagree": 0}}, "all methods": {"on_each_member's_sign": {"agree": 2, "disagree": 0}, "on_each_pair's_order": {"agree": 1, "disagree": 0}}, "HSE06-D3(BJ) against r²SCAN+rVV10": {"on_each_member's_sign": {"agree": 2, "disagree": 0}, "on_each_pair's_order": {"agree": 1, "disagree": 0}, "mean_difference": 0.155, "mean_absolute_difference_as_percent_of_the_mean_size": 3.2, "mean_absolute_difference_in_changes_between_members_as_percent_of_their_mean_size": 12.3}, "rev-vdW-DF2 against r²SCAN+rVV10": {"on_each_member's_sign": {"agree": 2, "disagree": 0}, "on_each_pair's_order": {"agree": 1, "disagree": 0}, "mean_difference": -0.09, "mean_absolute_difference_as_percent_of_the_mean_size": 1.9, "mean_absolute_difference_in_changes_between_members_as_percent_of_their_mean_size": 3.9}, "ωB97M-V against r²SCAN+rVV10": {"on_each_member's_sign": {"agree": 2, "disagree": 0}, "on_each_pair's_order": {"agree": 1, "disagree": 0}, "mean_difference": 0.245, "mean_absolute_difference_as_percent_of_the_mean_size": 5.1, "mean_absolute_difference_in_changes_between_members_as_percent_of_their_mean_size": 9.7}, "RPBE against r²SCAN+rVV10": {"on_each_member's_sign": {"agree": 2, "disagree": 0}, "on_each_pair's_order": {"agree": 1, "disagree": 0}, "mean_difference": -0.81, "mean_absolute_difference_as_percent_of_the_mean_size": 16.9, "mean_absolute_difference_in_changes_between_members_as_percent_of_their_mean_size": 19.5}}}]}